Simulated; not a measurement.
{"formula": "La5AgSn3", "space_group": "P6_3/mcm", "property": "a calculation that gave no result", "of": {"calculation": "magnetocrystalline anisotropy", "settings": {"functional": "r2SCAN", "self-consistent": false}}, "method": {"name": "magnetocrystalline anisotropy, for the crystal as relaxed in r²SCAN", "program": "dft"}, "notes": ["The remaining notes are on the crystal's structure and ground state.", "r²SCAN can give a metal moments that are too large, or that the real one lacks, and can choose the wrong order."], "structure": {"cell": {"a": 9.776, "c": 6.929}, "sites": [["La", "4d", "1/3", "2/3", 0], ["La", "6g", 0.2758, 0, 0.25], ["Ag", "2b", 0, 0, 0], ["Sn", "6g", 0.623, 0, 0.25]], "relaxed_in": "r²SCAN", "starting_structure": "a guess, made by putting other elements into another crystal's structure, and relaxing or resizing it with learned potentials"}, "ground_state": {"method": "r²SCAN", "program": "dft", "energy_above_hull_meV_per_atom": 17, "magnetic_order": "ferromagnetic"}, "notes_on_the_results": {"notes": ["The anisotropy is not settled, since the spins' response to spin–orbit coupling could not be solved."]}, "run_times": {"this_calculation": ["r²SCAN single point with force-theorem magnetic anisotropy, stopped by an error (18 atoms, 96 k-points, spin-polarised): 2.0 min on 16 vCPUs (AMD EPYC)."]}}